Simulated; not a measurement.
{"material": "amorphous Mg₅₆Si₃₈Al₆ oxide", "family": "silicate, aluminate and oxynitride glasses", "design": {"Al": 6, "Mg": 56, "Sr": 0, "La": 0, "Y": 0, "Sc": 0, "Ta": 0, "Ti": 0, "nitrogen": 0}, "nominal_atomic_percent": {"Mg": 23.24, "Si": 15.77, "Al": 2.49, "O": 58.51}, "method": "One small cell of this glass, which a learned potential quenched from the melt. r²SCAN in the DFT code relaxed the atoms without spin, in a cell whose volume the potential had set, and HSE06 was run on the result. A gap lies between a cell's highest filled and lowest empty levels at Γ, so tail and defect states count. The formation energy is from the elements' crystals and O₂ and N₂ molecules, with no correction. The quench is many orders of magnitude faster than any real melt's, and the glass has no hydrogen or pores, so a deposited film may be denser or lighter. This composition may crystallise or unmix when it is really melted.", "check_against_measurements": "None of these values has been checked against measurements.", "atoms_in_the_cell": {"Al": 2, "Mg": 19, "O": 48, "Si": 13}, "shows_crystalline_order": false, "formation_energy_ev_per_atom": -2.939, "r2scan_gap_ev": 4.314, "hse06_gap_ev": 5.42, "relaxation": {"converged": true, "steps": 6, "energy_change_ev": -0.072, "largest_force_left_ev_per_angstrom": 0.029}, "structure_from_the_learned_potential": {"cubic_cell_side_angstrom": 10.012, "positions_angstrom": {"Al": [[3.681, 3.219, 2.684], [6.982, 6.935, 6.625]], "Mg": [[8.429, 3.973, 1.616], [3.795, 0.503, 7.601], [7.575, 5.485, 4.229], [6.05, 1.918, 8.414], [3.116, 8.504, 4.683], [9.716, 5.232, 8.072], [9.632, 8.903, 0.653], [5.148, 5.8, 1.688], [4.268, 2.713, 5.654], [6.424, 0.007, 5.78], [8.835, 2.104, 5.156], [0.937, 3.838, 2.981], [0.941, 0.499, 2.799], [9.709, 1.174, 8.261], [7.461, 7.101, 0.961], [4.433, 7.86, 8.865], [4.115, 3.935, 9.443], [2.293, 5.007, 5.435], [1.94, 6.003, 0.26]], "O": [[2.908, 1.824, 1.884], [9.078, 0.217, 2.11], [7.768, 0.616, 4.442], [5.052, 2.68, 3.733], [1.557, 1.633, 9.696], [9.182, 7.335, 1.825], [7.798, 8.572, 9.771], [6.061, 3.837, 8.878], [7.395, 2.221, 2.389], [4.12, 4.244, 1.374], [3.357, 6.679, 5.301], [5.349, 1.41, 6.643], [3.858, 8.623, 2.719], [2.107, 4.233, 9.488], [7.473, 3.452, 4.758], [5.179, 6.854, 7.358], [9.833, 3.26, 8.606], [1.439, 8.919, 1.678], [0.528, 5.457, 6.198], [5.256, 8.879, 4.7], [7.275, 8.653, 7.056], [5.492, 9.546, 8.697], [6.615, 4.611, 2.632], [3.997, 4.515, 6.468], [6.323, 9.853, 2.405], [0.218, 3.235, 1.251], [2.654, 3.872, 3.919], [5.884, 6.268, 9.886], [0.618, 7.169, 4.115], [8.147, 5.168, 0.16], [4.09, 1.957, 9.268], [0.552, 8.092, 6.533], [3.475, 9.803, 0.389], [3.418, 7.251, 0.539], [6.039, 5.988, 5.315], [9.276, 5.062, 3.202], [2.766, 8.725, 7.867], [2.664, 1.707, 6.239], [0.6, 2.125, 4.126], [1.801, 9.944, 4.522], [6.137, 7.277, 2.536], [0.93, 6.813, 8.793], [8.403, 6.84, 5.45], [0.062, 1.215, 6.375], [0.346, 9.387, 8.859], [7.69, 5.757, 7.781], [7.735, 0.879, 8.44], [1.393, 5.753, 2.057]], "Si": [[7.117, 9.368, 8.554], [5.49, 8.634, 3.119], [3.04, 1.332, 0.336], [6.562, 3.203, 3.448], [0.91, 3.172, 9.798], [2.962, 8.595, 1.337], [1.187, 8.271, 8.045], [7.705, 0.622, 2.817], [4.606, 5.995, 6.092], [1.358, 1.243, 5.391], [6.895, 5.207, 9.123], [0.112, 6.424, 2.728], [0.002, 6.895, 5.608]]}}, "structure_relaxed_by_dft": {"cubic_cell_side_angstrom": 10.012, "positions_angstrom": {"Al": [[3.692, 3.237, 2.692], [6.981, 6.936, 6.624]], "Mg": [[8.44, 3.983, 1.601], [3.773, 0.522, 7.603], [7.603, 5.466, 4.258], [6.052, 1.898, 8.428], [3.123, 8.489, 4.676], [9.692, 5.257, 8.105], [9.628, 8.871, 0.648], [5.154, 5.807, 1.706], [4.283, 2.711, 5.668], [6.437, 0.002, 5.765], [8.839, 2.1, 5.142], [0.945, 3.794, 2.973], [0.875, 0.404, 2.859], [9.71, 1.158, 8.258], [7.458, 7.095, 0.969], [4.423, 7.889, 8.857], [4.135, 3.933, 9.458], [2.286, 5.003, 5.464], [1.941, 6.004, 0.266]], "O": [[2.924, 1.854, 1.874], [9.059, 0.223, 2.067], [7.757, 0.633, 4.413], [5.064, 2.707, 3.741], [1.562, 1.647, 9.671], [9.164, 7.317, 1.86], [7.824, 8.529, 9.75], [6.076, 3.824, 8.893], [7.42, 2.25, 2.384], [4.129, 4.265, 1.382], [3.368, 6.672, 5.301], [5.348, 1.387, 6.652], [3.843, 8.665, 2.699], [2.126, 4.243, 9.481], [7.469, 3.445, 4.771], [5.164, 6.864, 7.36], [9.843, 3.263, 8.587], [1.421, 8.888, 1.69], [0.512, 5.461, 6.229], [5.255, 8.902, 4.672], [7.259, 8.658, 7.057], [5.504, 9.541, 8.721], [6.637, 4.628, 2.637], [4.01, 4.518, 6.463], [6.325, 9.869, 2.368], [0.231, 3.262, 1.22], [2.649, 3.866, 3.928], [5.893, 6.249, 9.898], [0.641, 7.123, 4.137], [8.174, 5.174, 0.135], [4.093, 1.962, 9.267], [0.525, 8.096, 6.559], [3.424, 9.804, 0.347], [3.41, 7.269, 0.524], [6.043, 5.989, 5.316], [9.292, 5.032, 3.214], [2.764, 8.733, 7.841], [2.656, 1.725, 6.219], [0.592, 2.081, 4.106], [1.798, 9.914, 4.555], [6.107, 7.311, 2.51], [0.933, 6.829, 8.819], [8.403, 6.848, 5.448], [0.06, 1.215, 6.374], [0.354, 9.397, 8.872], [7.673, 5.754, 7.782], [7.74, 0.864, 8.455], [1.395, 5.747, 2.053]], "Si": [[7.119, 9.355, 8.564], [5.476, 8.67, 3.091], [3.037, 1.352, 0.335], [6.57, 3.22, 3.449], [0.926, 3.183, 9.769], [2.944, 8.605, 1.322], [1.186, 8.278, 8.056], [7.696, 0.638, 2.791], [4.615, 5.996, 6.097], [1.355, 1.233, 5.39], [6.901, 5.198, 9.128], [0.116, 6.401, 2.745], [0.001, 6.897, 5.624]]}}, "run_times": ["a learned potential's quench at 7 K/ps in LAMMPS, 4 melts to a run, 4 runs (400 atoms): 3,497 to 3,622 s each on 4 vCPUs (Intel Xeon).", "a learned potential's quench of 6 small cells in LAMMPS (82 atoms): 216 s on 4 vCPUs (Intel Xeon).", "r²SCAN relaxation, 6 runs (82 atoms): 10 to 31 s each on 16 vCPUs (AMD EPYC, Intel Xeon).", "r²SCAN single point, 6 runs (82 atoms): 5 to 11 s each on 16 vCPUs (AMD EPYC, Intel Xeon).", "HSE06 single point, 6 runs (82 atoms): 15 to 25 s each on 16 vCPUs (AMD EPYC, Intel Xeon)."]}